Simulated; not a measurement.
{"formula": "FrRb5Zn2O5", "space_group": "Cm", "property": "effective masses", "method": {"name": "r²SCAN without spin–orbit coupling or phonons, as the bare bands' conductivity masses, averaged over each edge's carriers at 300 K", "program": "The DFT code and BoltzTraP2 26.3.1"}, "notes": ["A carrier's mass is the harmonic mean over directions.", "The distance to the next band is the least at one k-point, among the states within 0.1 eV of the edge.", "Values are capped at 50 mₑ. A heavier mass is only rough, and the interpolation's noise can make it far too light.", "Coordinates of k are in the reciprocal axes of the conventional cell.", "The remaining notes are on the crystal's structure and ground state.", "Nearly all the compounds of Fr from which the hull is built are copies of like elements' compounds, so a missing competing phase is likelier than usual.", "The gap of an oxide of Zn, Cd, In or tetravalent Sn in r²SCAN is often half the real one."], "caution": "Some of these results are doubtful; see the notes after them.", "structure": {"cell": {"a": 7.107, "b": 12.014, "c": 6.93, "beta": 92.85}, "sites": [["Fr", "2a", 0, 0, 0], ["Rb", "2a", 0.3073, 0, 0.614], ["Rb", "4b", 0.1575, 0.2831, 0.7859], ["Rb", "4b", 0.1619, 0.2674, 0.2951], ["Zn", "2a", 0.4553, 0, 0.1216], ["Zn", "2a", 0.8523, 0, 0.4918], ["O", "2a", 0.6082, 0, 0.3582], ["O", "4b", 0.3661, 0.1357, 0.0169], ["O", "4b", 0.4627, 0.3633, 0.5592]], "relaxed_in": "r²SCAN", "starting_structure": "a guess, made by putting other elements into another crystal's structure, with its cell estimated from like compounds, by learned potentials and a fit to DFT's volumes"}, "values": {"electron_mass_mₑ": 0.38, "electron_masses_by_direction_mₑ": {"along [101]": 0.34, "along b": 0.37, "at 2° from [10−1]": 0.43}, "electron_density_of_states_mass_mₑ": 0.37, "effective_density_of_conduction_states_at_300_K_per_cm3": 5.7e+18, "conduction_bottom_at": "Γ", "distance_to_the_next_conduction_band_eV": 1.82, "hole_mass_mₑ": 13, "hole_masses_by_direction_mₑ": {"along [101]": 6.5, "along b": 18, "at 2° from [10−1]": "over 50"}, "hole_density_of_states_mass_mₑ": 14, "effective_density_of_valence_states_at_300_K_per_cm3": 1.4e+21, "valence_top_at": "zone-boundary point k = (0, 1, 0)", "distance_to_the_next_valence_band_eV": 0.0}, "ground_state": {"method": "r²SCAN", "program": "dft", "energy_above_hull_meV_per_atom": 0, "magnetic_order": "none"}, "notes_on_the_results": {"notes": ["Holes, whose edge lies at the zone-boundary point k = (0, 1, 0): 6.47 mₑ along [101], 18.3 along b and 68 at 2° from [10−1], with a harmonic mean of 13.4. Their density-of-states mass, with all bands and valleys, is 14.3 mₑ. At the edge's own wavevector, the next band lies 0.24 eV lower. Among the states within 0.1 eV of the edge, that vertical distance falls to zero."], "on_the_method": {"known_error": "We have no test on bands as narrow as its holes', whose masses depend strongly on the functional, and whose real carriers often hop as small polarons, while in our tests the electrons' masses of 12 semiconductors were 8% off HSE06's."}}, "run_times": {"this_property": ["r²SCAN single point with band energies, 6 runs (13 atoms, 32 k-points): from 16 s (bands at 51 k-points) to 35 s (bands at 320 k-points) on 16 vCPUs, summing to 2.5 min.", "BoltzTraP2, band interpolation and Boltzmann transport (13 atoms, 5 bands, 484 irreducible k-points): 22 s on 4 vCPUs (AMD EPYC).", "Together these used 42 vCPU-minutes."]}}